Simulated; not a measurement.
{"series": "Adsorption of ethyl compounds, EtX, on Si(100)-(2×1), with one OH and one H on each dimer, and every OH on the same side of the row, beyond DFT", "what_changes": "the head group X", "about": "These values are gathered from the members' own records, and the series may have further members that aren't given here. A pair of members is compared in the methods that have both. The methods disagree on it if two put it in opposite orders, each by more than any stated margin, and it's otherwise too close to tell if one is within that margin. Signs are counted likewise. A percentage is null where the mean size is within the margin. Agreement between methods doesn't show that they're right.", "quantities": [{"quantity": "adsorption energy, in eV", "methods_and_checks": ["Plane-wave PAW DFT, with one adsorbate in a periodic slab's cell. A learned potential proposed the poses, r²SCAN+rVV10 relaxed the best, and the other functionals took its lowest structure, which they relaxed again on metals and left as it was elsewhere, so another form may be lower in them. Each value is for the lowest structure found in which the adsorbate stays whole, counted from the clean slab and the free adsorbate, and is negative for binding. A member that reacted in every start, or in effect in its lowest structure, is missing. Reactions weren't searched for and no barrier was calculated, so a member with no remark on a lower product may be only metastable too. Members can also differ in their cell, as each one's coverage shows, and unlike surfaces in their slab's thickness and in how fully they're ended. The methods beyond DFT are single points on r²SCAN+rVV10's structures. The RPA takes the whole slab and PBEsol's orbitals, and rSE adds renormalised single excitations. A CCSD(T)-corrected value is RPA+rSE's on the slab, or failing that r²SCAN+rVV10's, plus CCSD(T)'s difference from it on a capped cluster."], "members": [{"member": "EtOH", "note": "0.8 per nm²; hydrogen-bonded; counted from a metastable form of the clean slab; in r²SCAN+rVV10 its class is unchecked against measurements; in CCSD(T) its class is unchecked against measurements", "CCSD(T)-corrected": -0.75, "RPA+rSE": -0.81, "RPA": -0.65, "r²SCAN+rVV10": -0.81, "rev-vdW-DF2": -0.79, "RPBE-D3": -0.7, "HSE06-D3": -0.8, "ωB97M-V": -0.77}, {"member": "EtSH", "note": "0.8 per nm²; hydrogen-bonded; counted from a metastable form of the clean slab; in r²SCAN+rVV10 its class is unchecked against measurements; in CCSD(T) its class is unchecked against measurements", "CCSD(T)-corrected": -0.5, "RPA+rSE": -0.55, "RPA": -0.4, "r²SCAN+rVV10": -0.56, "rev-vdW-DF2": -0.55, "RPBE-D3": -0.52, "HSE06-D3": -0.59, "ωB97M-V": -0.53}], "agreement": {"margin": 0.05, "all methods": {"on_each_member's_sign": {"agree": 2, "disagree": 0}, "on_each_pair's_order": {"agree": 1, "disagree": 0}}, "RPA+rSE against CCSD(T)-corrected": {"on_each_member's_sign": {"agree": 2, "disagree": 0}, "on_each_pair's_order": {"agree": 1, "disagree": 0}, "mean_difference": -0.055, "mean_absolute_difference_as_percent_of_the_mean_size": 8.8, "mean_absolute_difference_in_changes_between_members_as_percent_of_their_mean_size": 4.0}, "RPA against CCSD(T)-corrected": {"on_each_member's_sign": {"agree": 2, "disagree": 0}, "on_each_pair's_order": {"agree": 1, "disagree": 0}, "mean_difference": 0.1, "mean_absolute_difference_as_percent_of_the_mean_size": 16.0, "mean_absolute_difference_in_changes_between_members_as_percent_of_their_mean_size": 0.0}, "r²SCAN+rVV10 against CCSD(T)-corrected": {"on_each_member's_sign": {"agree": 2, "disagree": 0}, "on_each_pair's_order": {"agree": 1, "disagree": 0}, "mean_difference": -0.06, "mean_absolute_difference_as_percent_of_the_mean_size": 9.6, "mean_absolute_difference_in_changes_between_members_as_percent_of_their_mean_size": 0.0}, "rev-vdW-DF2 against CCSD(T)-corrected": {"on_each_member's_sign": {"agree": 2, "disagree": 0}, "on_each_pair's_order": {"agree": 1, "disagree": 0}, "mean_difference": -0.045, "mean_absolute_difference_as_percent_of_the_mean_size": 7.2, "mean_absolute_difference_in_changes_between_members_as_percent_of_their_mean_size": 4.0}, "RPBE-D3 against CCSD(T)-corrected": {"on_each_member's_sign": {"agree": 2, "disagree": 0}, "on_each_pair's_order": {"agree": 1, "disagree": 0}, "mean_difference": 0.015, "mean_absolute_difference_as_percent_of_the_mean_size": 5.6, "mean_absolute_difference_in_changes_between_members_as_percent_of_their_mean_size": 28.0}, "HSE06-D3 against CCSD(T)-corrected": {"on_each_member's_sign": {"agree": 2, "disagree": 0}, "on_each_pair's_order": {"agree": 1, "disagree": 0}, "mean_difference": -0.07, "mean_absolute_difference_as_percent_of_the_mean_size": 11.2, "mean_absolute_difference_in_changes_between_members_as_percent_of_their_mean_size": 16.0}, "ωB97M-V against CCSD(T)-corrected": {"on_each_member's_sign": {"agree": 2, "disagree": 0}, "on_each_pair's_order": {"agree": 1, "disagree": 0}, "mean_difference": -0.025, "mean_absolute_difference_as_percent_of_the_mean_size": 4.0, "mean_absolute_difference_in_changes_between_members_as_percent_of_their_mean_size": 4.0}}}]}